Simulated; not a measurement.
{"series": "Adsorption of SiH(NMe2)3 on the bare nonpolar faces of hexagonal semiconductors", "what_changes": "the compound", "about": "These values are gathered from the members' own records, and the series may have further members that aren't given here. A pair of members is compared in the methods that have both. The methods disagree on it if two put it in opposite orders, each by more than any stated margin, and it's otherwise too close to tell if one is within that margin. Signs are counted likewise. A percentage is null where the mean size is within the margin. Agreement between methods doesn't show that they're right.", "quantities": [{"quantity": "adsorption energy, in eV", "methods_and_checks": ["Plane-wave PAW DFT, with one adsorbate in a periodic slab's cell. A learned potential proposed the poses, r²SCAN+rVV10 relaxed the best, and the other functionals took its lowest structure, which they relaxed again on metals and left as it was elsewhere, so another form may be lower in them. Each value is for the lowest structure found in which the adsorbate stays whole, counted from the clean slab and the free adsorbate, and is negative for binding. A member that reacted in every start, or in effect in its lowest structure, is missing. Reactions weren't searched for and no barrier was calculated, so a member with no remark on a lower product may be only metastable too. Members can also differ in their cell, as each one's coverage shows, and unlike surfaces in their slab's thickness and in how fully they're ended."], "members": [{"member": "bare AlN(10-10)", "note": "1.1 per nm²; N bonded to the surface's Al at 2.10 Å; the search also met a lower product of a reaction, at -4.12 eV in r²SCAN+rVV10; its class is unchecked against measurements", "r²SCAN+rVV10": -2.57, "rev-vdW-DF2": -2.3, "RPBE-D3": -2.34, "HSE06-D3": -2.81, "ωB97M-V": -2.78}, {"member": "bare GaN(10-10)", "note": "1.0 per nm²; N bonded to the surface's Ga at 2.19 Å; the search also met a lower product of a reaction, at -3.47 eV in r²SCAN+rVV10; its class is unchecked against measurements", "r²SCAN+rVV10": -2.17, "rev-vdW-DF2": -1.84, "RPBE-D3": -1.8, "HSE06-D3": -2.28, "ωB97M-V": -2.34}, {"member": "bare wurtzite ZnO(10-10)", "note": "0.7 per nm²; Si bonded to the surface's O at 1.70 Å, with 1 Si–N bond much stretched; the search also met a lower product of a reaction, at -2.87 eV in r²SCAN+rVV10; its class is unchecked against measurements; its own record has a doubt", "r²SCAN+rVV10": -2.46, "rev-vdW-DF2": -2.03, "RPBE-D3": -2.49, "HSE06-D3": -2.42, "ωB97M-V": -2.53}], "agreement": {"margin": 0.05, "all methods": {"on_each_member's_sign": {"agree": 3, "disagree": 0}, "on_each_pair's_order": {"agree": 2, "disagree": 1}}, "rev-vdW-DF2 against r²SCAN+rVV10": {"on_each_member's_sign": {"agree": 3, "disagree": 0}, "on_each_pair's_order": {"agree": 3, "disagree": 0}, "mean_difference": 0.343, "mean_absolute_difference_as_percent_of_the_mean_size": 14.3, "mean_absolute_difference_in_changes_between_members_as_percent_of_their_mean_size": 40.0}, "RPBE-D3 against r²SCAN+rVV10": {"on_each_member's_sign": {"agree": 3, "disagree": 0}, "on_each_pair's_order": {"agree": 2, "disagree": 1}, "mean_difference": 0.19, "mean_absolute_difference_as_percent_of_the_mean_size": 8.8, "mean_absolute_difference_in_changes_between_members_as_percent_of_their_mean_size": 100.0}, "HSE06-D3 against r²SCAN+rVV10": {"on_each_member's_sign": {"agree": 3, "disagree": 0}, "on_each_pair's_order": {"agree": 3, "disagree": 0}, "mean_difference": -0.103, "mean_absolute_difference_as_percent_of_the_mean_size": 5.4, "mean_absolute_difference_in_changes_between_members_as_percent_of_their_mean_size": 70.0}, "ωB97M-V against r²SCAN+rVV10": {"on_each_member's_sign": {"agree": 3, "disagree": 0}, "on_each_pair's_order": {"agree": 3, "disagree": 0}, "mean_difference": -0.15, "mean_absolute_difference_as_percent_of_the_mean_size": 6.2, "mean_absolute_difference_in_changes_between_members_as_percent_of_their_mean_size": 35.0}}}]}